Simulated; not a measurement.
{"property": "ideal tensile strength", "host": "InP", "host_structure": "zinc-blende", "load": "tension along [1 1 1]", "guest": "O on 1 of 8 P sites", "cell": "In8P7O", "series": ["The ideal strength of zinc-blende InP in tension along [1 1 1], with a guest on 1 of 8 P sites", "The ideal strength of zinc-blende InP in tension along [1 1 1], by its share of O on P sites"], "definition": "The crystal is stretched along [1 1 1], which is z, with its atoms and the other five stresses relaxed. The x axis is along [1 -1 0]. The guests form an ordered, neutral superlattice, whether or not so much would dissolve. Its planes of guests can set the peak, so a random solution's strength may be quite different. The ideal strength is the first peak of the true stress against the engineering strain, along a path that keeps the cell's periodicity and the symmetry that the load leaves. It is an upper bound for a crystal with no defects, and real ones usually fail far below it. But where a guest's first peak comes at under 65% of the strain of the pure host's, its path is followed on, and a clearly higher peak is given in its place, unless the cell keeps a strain of over 5% along the load, or a change in energy of over 0.2 eV, once it's unloaded from there.", "method": "r²SCAN, PBEsol and RPBE each relaxed the crystal and followed its own path, in VASP 6.6.1 (a patched build), in a cell of 16 atoms with 216 k-points and Gaussian smearing of 0.1 eV. All values are from plane waves to 600 eV and the PAW datasets In_d_GW, P_h and O_GW_new. Stresses were corrected for the basis's Pulay stress. An optimiser of ours relaxed whatever the load's symmetry leaves free, until what was left should change the stress by about 1% or 0.02 GPa, though a point, even the peak, can be some 6% high where the crystal is about to give way. The highest point was then nudged, within that symmetry, and relaxed again more tightly. A fall of under 2% or 0.1 GPa isn't counted as a peak. The peak is the highest calculated point, so its strain can be off by half a step, and its stress can be about 2% low. HSE06 is a single point at r²SCAN's peak, on 8 k-points. Its stress is the slope of its energy along that path, with r²SCAN's change to the finer mesh added, so it only estimates its own peak. The runs had no spin, and at the highest stress a start from parallel moments found no lower state. With no load, the cell was also relaxed from a shake, which found nothing over 0.015 eV lower. It was then relaxed with each unlike bond of the guest pulled open by 1 Å, and with two open, which found nothing over 0.01 eV lower. The pure host's path, on its own usual k-mesh, was tested near its highest stress, and further back if it was unstable there. The test took the phonons by finite displacements (Phonopy), at the 16 wavevectors of a supercell of 32 atoms with 54 k-points, and long waves in every direction from the elastic constants under that stress. It misses instabilities at other wavevectors, and any that has healed by that strain. Wavevectors are in the conventional cell's reciprocal vectors. Gaps are those on the k-mesh. There is no spin–orbit coupling, zero-point motion or temperature.", "known_errors": "Values of this sort haven't been checked against measurements. In a sample of cases, a finer k-mesh with less smearing moved most peaks by under 1%, but several metals' by up to 7%. Where a curve pauses, the mesh can also decide whether that pause counts as the first peak, and so change the value severalfold. Single points in a second code, our DFT code, on the same structures gave most peak stresses within 2%, and all over 1 GPa within 6%. Where PBEsol's peak was estimated in the same way as HSE06's, as a test, it missed that functional's own by 1% at the median, but by over 10% in a few cases. With free carriers the first slope is less certain than the peak. On the finer mesh with less smearing it rose by 6% with B in Si, though it didn't move with Si in AlN.", "doubts": ["Some of these results are doubtful; see the notes after them."], "peak_stress_GPa": {"r2SCAN": 9.57, "PBEsol": 9.51, "RPBE": 6.92, "HSE06": 9.46}, "agreement": "The methods span 2.65 GPa, or 30% of their mean size.", "strain_at_the_peak_percent": {"r2SCAN": 19.7, "PBEsol": 20.9, "RPBE": 18.1}, "how_the_path_ends": {"r2SCAN": "The stress has a first peak of 4.11 GPa at a strain of 4.4%, where the guest probably rearranges, and then climbs higher. The stress passes through a smooth peak. Unloaded from the later peak, the cell returns to its unstrained shape and energy.", "PBEsol": "The stress has a first peak of 4.89 GPa at a strain of 5.5%, where the guest probably rearranges, and then climbs higher. The stress passes through a smooth peak. Unloaded from the later peak, the cell returns to its unstrained shape and energy.", "RPBE": "The stress has a first peak of 2.39 GPa at a strain of 3.1%, where the guest probably rearranges, and then climbs higher. The stress passes through a smooth peak. Unloaded from the later peak, the cell returns to its unstrained shape and energy."}, "earlier_instability": "Whether a distortion that the path forbids sets in earlier wasn't tested. In r²SCAN, in the pure host, no tested phonon or long wave is clearly unstable at a strain of 15.0%, where the stress is 99% of its highest.", "pure_host_peak_stress_on_the_same_k_points_GPa": {"r2SCAN": 12.6, "PBEsol": 12.5, "RPBE": 9.3}, "change_from_the_pure_host_percent": {"r2SCAN": -24.0, "PBEsol": -24.1, "RPBE": -25.5}, "agreement_on_the_change": "The methods agree on the sign. They span 1.5 percentage points, or 6% of their mean size.", "unstrained_crystal": {"space_group": "F-43m (216)", "conventional_cell_to_which_the_indices_refer_as_a_mean_over_the_supercell": {"r2SCAN": {"a_ang": 5.818}, "PBEsol": {"a_ang": 5.792}, "RPBE": {"a_ang": 5.937}}, "volume_that_the_guest_adds_good_to_about_1_r2SCAN_ang3": -18.1, "structure_r2SCAN": {"cell_ang": [[-4.114, -2.375, 6.719], [4.114, -2.375, 6.719], [0.0, 4.751, 6.719]], "atoms_ang": ["In 0.000 0.000 0.182", "In 0.000 2.204 3.299", "P 0.000 2.387 5.870", "In 1.909 -1.102 3.299", "P 2.068 -1.194 5.870", "In 2.049 1.183 6.722", "P 2.068 1.194 9.246", "In -1.909 -1.102 3.299", "P -2.068 -1.194 5.870", "In -2.049 1.183 6.722", "P -2.068 1.194 9.246", "In 0.000 -2.366 6.722", "P 0.000 -2.387 9.246", "In 0.000 0.000 10.067", "P 0.000 0.000 12.597", "O 0.000 0.000 2.519"]}}, "path_r2SCAN": {"columns": ["strain_percent", "stress_GPa", "energy_meV_per_atom", "volume_change_percent", "strain_along_x_percent", "strain_along_y_percent", "the_In–O_bond_that_stretches_most_ang", "gap_eV"], "rows": ["0.0 | -0.01 | 0.0 | 0.0 | 0.0 | 0.0 | 2.338 | 0.0", "1.0 | 1.02 | 0.8 | 0.5 | -0.2 | -0.2 | 2.359 | 0.0", "2.5 | 2.56 | 4.9 | 1.3 | -0.6 | -0.6 | 2.394 | 0.0", "3.8 | 3.71 | 10.8 | 2.0 | -0.8 | -0.8 | 2.485 | 0.0", "4.4 | 4.11 | 14.5 | 2.4 | -0.9 | -0.9 | 2.594 | 0.0", "4.7 | 3.67 | 16.4 | 2.8 | -0.9 | -0.9 | 2.888 | 0.0", "7.2 | 4.91 | 32.1 | 4.9 | -1.1 | -1.1 | 3.375 | 0.0", "7.8 | 5.34 | 36.9 | 5.3 | -1.2 | -1.2 | 3.422 | 0.0", "8.4 | 5.7 | 42.1 | 5.8 | -1.2 | -1.2 | 3.512 | 0.0", "9.7 | 6.51 | 53.5 | 6.8 | -1.3 | -1.3 | 3.623 | 0.0", "12.2 | 7.77 | 80.4 | 8.8 | -1.5 | -1.5 | 3.872 | 0.0", "14.7 | 8.62 | 110.9 | 10.7 | -1.8 | -1.8 | 4.138 | 0.0", "17.2 | 9.18 | 143.8 | 12.5 | -2.0 | -2.0 | 4.381 | 0.0", "19.7 | 9.57 | 178.4 | 14.4 | -2.2 | -2.2 | 4.58 | 0.0", "22.2 | 9.47 | 213.6 | 16.7 | -2.3 | -2.3 | 4.771 | 0.0", "22.8 | 8.75 | 221.7 | 17.5 | -2.2 | -2.2 | 4.817 | 0.0", "23.4 | 8.74 | 229.8 | 18.0 | -2.2 | -2.2 | 4.848 | 0.0", "24.7 | 8.59 | 245.7 | 19.3 | -2.2 | -2.2 | 4.927 | 0.0"]}, "path_PBEsol_strain_percent_and_stress_GPa": "0.0 0.01; 1.0 0.98; 2.5 2.45; 3.8 3.61; 4.4 4.16; 5.0 4.7; 5.5 4.89; 5.9 4.51; 8.4 5.54; 9.6 6.24; 10.9 6.78; 13.4 7.77; 15.9 8.5; 18.4 9.13; 20.9 9.51; 23.4 9.32", "path_RPBE_strain_percent_and_stress_GPa": "0.0 0.01; 1.0 0.87; 2.5 2.09; 3.1 2.39; 3.4 2.03; 5.9 3.01; 6.6 3.34; 7.2 3.69; 8.4 4.31; 10.9 5.3; 13.4 6.1; 15.9 6.7; 17.5 6.91; 18.1 6.92; 18.4 6.91; 19.0 6.74; 19.7 6.45; 20.9 6.33", "at_the_highest_stress_r2SCAN": {"space_group": "R3m (160)", "stresses_xx_yy_zz_yz_xz_xy_GPa_tension_positive": [-0.02, -0.02, 9.57, 0.0, 0.0, 0.0], "bonds_in_the_cell_with_their_lengths_unstrained_and_here_ang": ["1 In–O: 2.34 to 4.58", "1 In–P: 2.53 to 3.03", "3 In–P: 2.52 to 2.89", "3 In–P: 2.58 to 2.81", "6 In–P: 2.52 to 2.59", "6 In–P: 2.58 to 2.65", "3 In–P: 2.52 to 2.55", "3 In–P: 2.53 to 2.55", "3 In–P: 2.58 to 2.47", "3 In–O: 2.34 to 2.17"], "structure": {"cell_ang": [[-4.022, -2.322, 8.041], [4.022, -2.322, 8.041], [0.0, 4.645, 8.041]], "atoms_ang": ["In 0.000 0.000 -0.767", "In 0.000 2.148 4.109", "P 0.000 2.196 6.921", "In 1.860 -1.074 4.109", "P 1.902 -1.098 6.921", "In 2.055 1.187 8.134", "P 2.039 1.177 11.021", "In -1.860 -1.074 4.109", "P -1.902 -1.098 6.921", "In -2.055 1.187 8.134", "P -2.039 1.177 11.021", "In 0.000 -2.373 8.134", "P 0.000 -2.355 11.021", "In 0.000 0.000 11.997", "P 0.000 0.000 15.025", "O 0.000 0.000 3.813"]}}, "gaps_there_on_HSE06's_mesh_eV": {"HSE06": 0.0, "r2SCAN": 0.0}, "notes_on_the_results": {"doubts": ["In r²SCAN the structure changes abruptly, or the stress dips, just past 4.4% strain and 4.11 GPa, so its highest stress may be another form's.", "In PBEsol the structure changes abruptly, or the stress dips, just past 5.5% strain and 4.89 GPa, so its highest stress may be another form's.", "In RPBE the structure changes abruptly, or the stress dips, just past 3.1% strain and 2.39 GPa, so its highest stress may be another form's."]}, "run_times": ["r²SCAN relaxation of the crystal, in VASP, 2 runs (2 atoms): 41 to 186 s each on 16 vCPUs (AMD EPYC, Intel Xeon).", "r²SCAN relaxations of the crystal with its guest, in VASP (16 atoms): 1,366 s on 32 vCPUs (AMD EPYC).", "r²SCAN relaxation of the crystal, in VASP, 4 runs (16 atoms): 1,557 to 11,138 s each on 32 vCPUs (AMD EPYC).", "r²SCAN relaxations along the path, in VASP, 14 runs (16 atoms): 1,192 to 3,557 s each on 32 vCPUs (AMD EPYC, Intel Xeon).", "r²SCAN relaxations along the path, in VASP, 3 runs (2 atoms): 285 to 1,299 s each on 16 vCPUs (AMD EPYC).", "r²SCAN phonons and stiffness of the unstrained crystal, in VASP (32 atoms): 2,566 s on 32 vCPUs (AMD EPYC).", "r²SCAN phonons and stiffness of the strained crystal, in VASP (32 atoms): 4,723 s on 32 vCPUs (AMD EPYC).", "r²SCAN single point at the peak, and a trial of moments, in VASP (16 atoms): 1,100 s on 32 vCPUs (AMD EPYC).", "HSE06 single point at the peak, in VASP (16 atoms): 1,846 s on 32 vCPUs (AMD EPYC).", "r²SCAN single point at the peak, in VASP (16 atoms): 87 s on 32 vCPUs (AMD EPYC).", "PBEsol relaxation of the crystal, in VASP, 2 runs (16 atoms): 215 to 2,166 s each on 32 vCPUs (AMD EPYC).", "PBEsol relaxations along the path, in VASP, 7 runs (16 atoms): 530 to 1,620 s each on 32 vCPUs (AMD EPYC, Intel Xeon).", "PBEsol relaxation of the crystal, in VASP (2 atoms): 33 s on 16 vCPUs (AMD EPYC).", "PBEsol relaxations along the path, in VASP (2 atoms): 421 s on 16 vCPUs (AMD EPYC).", "RPBE relaxation of the crystal, in VASP, 2 runs (16 atoms): 301 to 2,813 s each on 32 vCPUs (AMD EPYC).", "RPBE relaxations along the path, in VASP, 7 runs (16 atoms): 649 to 1,837 s each on 32 vCPUs (AMD EPYC, Intel Xeon).", "RPBE relaxation of the crystal, in VASP (2 atoms): 25 s on 16 vCPUs (Intel Xeon).", "RPBE relaxations along the path, in VASP (2 atoms): 306 s on 16 vCPUs (AMD EPYC)."]}